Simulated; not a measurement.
{"material": "F-43m CdS(100) on Cmcm Sr₃Sn₂O₇(100)", "family": "junctions of semiconductors and insulators", "design": {"substrate": "Sr3Sn2O7", "film": "CdS F-43m", "fit": 1}, "method": "One abrupt interface between two stoichiometric slabs in vacuum, at 0 K, with the film strained to the substrate. Indices are on the axes of each space group's standard setting. Each crystal was relaxed beforehand in r²SCAN+rVV10 in VASP. The learned potential PET-MAD ranked its faces and endings, and with D3 chose the arrangement, and but for magnetic metals and some other magnets set the film's thinning and inner displacements and each slab's far face, which DFT holds as they are. r²SCAN+rVV10 in our DFT code (PAW, 480 eV, dipole correction) relaxed up to 6 Å on each side of the interface, and the same atoms of each slab alone, for up to three pairs of endings. The values are those of the pair with the highest work of separation less the cost of its two cuts, which is the potential's less what the bare slabs gain in DFT. Band edges are those of the unstrained bulk crystals in HSE06, plus any spin–orbit shift from r²SCAN in VASP, lined up by the atoms' potentials in each slab's middle, and followed to the interface along any field there.", "check_against_measurements": {"summary": "The valence offsets were compared with published measurements on 103 pairs, whatever face was measured, and the conduction offsets on 40, many of them derived from measured gaps. They were 0.91 and 0.93 eV off (root mean square). Half of the valence offsets were within 0.38 eV, but 19 missed by over 1 eV, and the worst by 3.9 eV. Sorted afterwards, those with a face that is said to be made neutral by a partly filled plane, or with a warning of a field, did no better than predicting no change, and those with a gap of over 6 eV were about 1.2 eV off. The work and the dipole are unchecked. About a fifth of the library was added after this comparison: most of its magnets, ordered alloys and semimetals, every crystal of over 24 atoms, and those with Pr, Nd or a noble gas.", "properties": {"valence offset": {"bar": "missed, with a mean error in a change of 0.92 eV, against a bar of 0.35 and 1.76 for predicting no change", "least_change_taken_as_resolved": "0.95 eV"}, "conduction offset": {"bar": "missed, with a mean error in a change of 0.70 eV, against a bar of 0.35 and 1.42 for predicting no change", "least_change_taken_as_resolved": "0.95 eV"}}}, "known_limit": "Our DFT code often warns that a k-mesh, which is shifted off Γ, lacks the crystal's symmetry. For 107 bulk crystals with that warning, the HSE06 gaps were within 0.1 eV of VASP's. Its effect on the slabs is untested.", "warnings": ["Nothing tests how far the two crystals would react in time, or whether this interface could be grown. Other faces, endings or oxygen contents can give very different values."], "caution": "Some of these results are doubtful; see the notes after them.", "substrate": {"formula": "Sr3Sn2O7", "space_group": "Cmcm", "lattice_lengths_A": [20.533, 5.791, 5.709], "face": "(100)", "cells_in_the_ending": 1, "outer_planes_before_relaxing": "Sr₂O₂, Sn₂O₂ at 1.9 Å, O₂ at 2.3 Å", "on_the_relaxed_bare_face": "each element's outermost atom lies at a depth of 0.0 Å for O, 0.2 Å for Sr and 2.0 Å for Sn", "hse06_gap_eV": 4.13, "r2scan_rvv10_gap_without_spin_orbit_coupling_eV": 3.16, "spin_orbit_coupling_included": true, "bare_ionisation_energy_eV": 5.35, "bare_electron_affinity_eV": 1.22}, "film": {"formula": "CdS", "space_group": "F-43m", "lattice_lengths_A": [5.862, 5.862, 5.862], "face": "(100)", "cells_in_the_ending": 2, "outer_planes_before_relaxing": "Cd, S₂ at 1.5 Å, Cd₂ at 2.9 Å", "on_the_relaxed_bare_face": "each element's outermost atom lies at a depth of 0.0 Å for Cd and 0.2 Å for S", "note": "The lattice lengths are the unstrained crystal's, and the bare levels the strained film's.", "hse06_gap_eV": 2.11, "r2scan_rvv10_gap_without_spin_orbit_coupling_eV": 1.5, "spin_orbit_coupling_included": true, "bare_ionisation_energy_eV": 6.13, "bare_electron_affinity_eV": 4.02}, "fit": "2 cells of CdS(100) on 1 of Sr₃Sn₂O₇(100), with [001] along [001], in 33.1 Å² and 80 atoms; the film is strained by −1.2% and −2.6% in the plane and +3.0% along its normal", "values": {"valence_offset_eV": 0.87, "conduction_offset_eV": -1.15, "work_of_separation_J_per_m2": 0.93, "shortest_distance_across_A": 2.2, "interface_dipole_eV": 1.64, "alignment": "straddling (type I), with the lower conduction edge in CdS and the higher valence edge in CdS"}, "standard_errors": {}, "definitions": {"valence_offset_eV": "The film's valence edge less the substrate's.", "conduction_offset_eV": "The film's conduction edge less the substrate's.", "work_of_separation_J_per_m2": "The energy to part the interface into two relaxed slabs, with the film still strained.", "shortest_distance_across_A": "The shortest distance between an atom of the substrate and one of the film.", "interface_dipole_eV": "How far joining raises the film's levels against the substrate's, from where a common vacuum level puts them."}, "search": ["the learned potential PET-MAD, with D3's dispersion, relaxed 32 placings of 2 pairs of endings, and has a work of separation of 0.97 J/m² for this one", "Sr₃Sn₂O₇ ends, before relaxing and in one cell of its face, in Sr₂O₂, Sn₂O₂ at 1.9 Å, O₂ at 2.3 Å", "CdS(100) is made neutral by a partly filled outer plane, and ends, before relaxing and in 2 cells of its face, in Cd, S₂ at 1.5 Å, Cd₂ at 2.9 Å"], "other_endings": ["in the same DFT with CdS ending in S, Cd₂ at 1.5 Å, S₂ at 2.9 Å, which ranks 0.83 J/m² behind: valence offset −1.38 eV, conduction offset −3.40 eV, dipole +1.10 eV and work of separation 0.40 J/m², with a bare ionisation energy of 7.82 eV for CdS and S–Sr nearest across (its joined cell's furthest atom, of Cd, moved 0.37 Å; less sure, for charge in r²SCAN's own bands)"], "bonding": "shortest distance across 2.20 Å (Cd–O, the film's atom first); contacts within 1.17 times their covalent radii and 0.7 Å of both atoms' shortest: Cd–O 3.0 per nm² at 2.20 Å, S–Sr 6.0 per nm² at 3.10–3.12 Å", "structure": {"cell_A": [[5.709, 0.0, 0.0], [0.0, 5.791, 0.0], [0.0, 0.0, 56.0]], "symbols": "O O Sr Sr O O Sn Sn O O Sr Sr O O O O Sn Sn O O Sr Sr O O O O Sr Sr O O Sn Sn O O Sr Sr O O O O Sn Sn O O Sr Sr O O Cd S S Cd Cd S S Cd Cd S S Cd Cd S S Cd Cd S S Cd Cd S S Cd Cd S S Cd Cd S S Cd", "substrate_atoms": 48, "positions_from_the_learned_potential_A": [[1.44, 1.78, 6.77], [4.27, 4.01, 6.77], [1.43, 4.23, 6.99], [4.27, 1.55, 6.99], [2.85, 5.78, 8.53], [5.7, 0.0, 8.51], [1.43, 1.44, 8.77], [4.28, 4.35, 8.77], [2.86, 2.89, 9.08], [0.01, 2.9, 9.08], [4.28, 1.47, 10.8], [1.43, 4.32, 10.8], [4.28, 4.74, 10.79], [1.42, 1.05, 10.79], [2.85, 2.9, 12.51], [0.0, 2.9, 12.51], [4.28, 4.35, 12.8], [1.43, 1.44, 12.8], [2.85, 0.0, 13.04], [0.0, 0.0, 13.04], [4.28, 1.51, 14.62], [1.43, 4.28, 14.62], [4.28, 4.03, 14.83], [1.43, 1.76, 14.83], [1.43, 4.65, 17.0], [4.28, 1.14, 17.0], [1.43, 1.39, 17.21], [4.28, 4.41, 17.21], [2.85, 2.9, 18.78], [0.0, 2.9, 18.78], [1.43, 4.34, 19.03], [4.28, 1.45, 19.03], [2.85, 0.0, 19.32], [0.0, 0.0, 19.32], [4.36, 4.35, 21.02], [1.48, 1.44, 21.04], [4.23, 1.84, 21.04], [1.34, 3.96, 21.06], [3.05, 5.58, 22.74], [0.15, 0.2, 22.8], [4.23, 1.43, 23.05], [1.4, 4.34, 23.08], [2.6, 2.65, 23.3], [5.47, 3.07, 23.33], [4.07, 4.32, 24.93], [1.18, 1.36, 24.94], [4.31, 1.13, 25.12], [1.58, 4.72, 25.03], [0.51, 3.5, 49.23], [2.15, 5.13, 48.99], [4.59, 1.84, 49.0], [0.51, 0.59, 47.47], [3.37, 3.48, 47.46], [1.93, 2.04, 45.94], [4.81, 4.92, 45.94], [0.51, 3.48, 44.45], [3.37, 0.58, 44.45], [1.94, 4.92, 42.94], [4.79, 2.03, 42.94], [0.51, 0.58, 41.43], [3.37, 3.48, 41.43], [1.94, 2.03, 39.92], [4.79, 4.92, 39.92], [0.51, 3.48, 38.41], [3.37, 0.58, 38.41], [1.94, 4.92, 36.9], [4.79, 2.03, 36.9], [0.51, 0.58, 35.39], [3.37, 3.48, 35.39], [1.94, 2.03, 33.88], [4.79, 4.92, 33.88], [0.51, 3.48, 32.37], [3.37, 0.58, 32.37], [1.94, 4.94, 30.91], [4.79, 2.02, 30.85], [0.6, 0.59, 29.35], [3.38, 3.56, 29.39], [1.8, 2.24, 27.85], [4.99, 4.76, 27.87], [3.71, 0.91, 27.21]], "relaxed_positions_A": [[1.44, 1.78, 6.77], [4.27, 4.01, 6.77], [1.43, 4.23, 6.99], [4.27, 1.55, 6.99], [2.85, 5.78, 8.53], [5.7, 0.0, 8.51], [1.43, 1.44, 8.77], [4.28, 4.35, 8.77], [2.86, 2.89, 9.08], [0.01, 2.9, 9.08], [4.28, 1.47, 10.8], [1.43, 4.32, 10.8], [4.28, 4.74, 10.79], [1.42, 1.05, 10.79], [2.85, 2.9, 12.51], [0.0, 2.9, 12.51], [4.28, 4.35, 12.8], [1.43, 1.44, 12.8], [2.85, 0.0, 13.04], [0.0, 0.0, 13.04], [4.28, 1.51, 14.62], [1.43, 4.28, 14.62], [4.28, 4.03, 14.83], [1.43, 1.76, 14.83], [1.43, 4.65, 17.0], [4.28, 1.14, 17.0], [1.43, 1.39, 17.21], [4.28, 4.41, 17.21], [2.85, 2.9, 18.78], [0.0, 2.9, 18.78], [1.43, 4.34, 19.03], [4.28, 1.45, 19.03], [2.85, 0.0, 19.32], [0.0, 0.0, 19.32], [4.36, 4.34, 21.02], [1.48, 1.44, 21.04], [4.23, 1.84, 21.04], [1.35, 3.96, 21.06], [3.04, 5.58, 22.74], [0.15, 0.19, 22.8], [4.23, 1.43, 23.05], [1.39, 4.34, 23.07], [2.6, 2.65, 23.29], [5.47, 3.07, 23.32], [4.07, 4.32, 24.92], [1.18, 1.37, 24.94], [4.31, 1.14, 25.11], [1.57, 4.72, 25.02], [0.51, 3.49, 49.24], [2.16, 5.13, 49.0], [4.6, 1.84, 49.01], [0.51, 0.58, 47.48], [3.37, 3.48, 47.47], [1.93, 2.03, 45.95], [4.81, 4.92, 45.95], [0.52, 3.47, 44.46], [3.37, 0.58, 44.46], [1.94, 4.92, 42.95], [4.8, 2.03, 42.95], [0.52, 0.58, 41.44], [3.37, 3.47, 41.44], [1.94, 2.03, 39.93], [4.8, 4.92, 39.93], [0.52, 3.47, 38.42], [3.37, 0.58, 38.42], [1.94, 4.92, 36.91], [4.8, 2.03, 36.91], [0.52, 0.58, 35.4], [3.37, 3.47, 35.4], [1.94, 2.03, 33.89], [4.8, 4.92, 33.89], [0.52, 3.47, 32.38], [3.37, 0.58, 32.38], [1.95, 4.93, 30.91], [4.8, 2.01, 30.86], [0.6, 0.59, 29.37], [3.38, 3.55, 29.4], [1.8, 2.23, 27.84], [4.99, 4.75, 27.87], [3.72, 0.92, 27.22]], "largest_force_eV_per_A": 0.032}, "notes_on_the_results": {"warnings": ["CdS's bare levels, and so the dipole, are those of its partly filled plane, and may be far from a real surface's. So may the line-up, where the crystals hardly bond.", "Alone, the slab of CdS has rearranged, moving an atom of Cd by 1.3 Å. Its bare levels are that slab's, and the work is measured against it."]}, "run_times": ["structure search with the learned potential PET-MAD and D3 (80 atoms): 216 s on 16 vCPUs (AMD EPYC).", "r²SCAN+rVV10 potentials and edges of a bulk crystal in our DFT code, 2 runs (2 to 24 atoms): 11 to 13 s each on 16 vCPUs (AMD EPYC, Intel Xeon).", "HSE06 band edges of a bulk crystal in our DFT code (24 atoms): 8 s on 60 vCPUs (AMD EPYC).", "HSE06 band edges of a bulk crystal in our DFT code (2 atoms): 7 s on 16 vCPUs (Intel Xeon).", "r²SCAN+rVV10 relaxation of a slab in our DFT code, 5 runs (32 to 80 atoms): 23 to 460 s each on 16 vCPUs (AMD EPYC, Intel Xeon).", "r²SCAN+rVV10 single point of a slab in our DFT code, 5 runs (32 to 80 atoms): 19 to 162 s each on 16 vCPUs (AMD EPYC, Intel Xeon)."]}